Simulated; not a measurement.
{"series": "Reactions with SiHCl3 in the gas: silylation, by its H–SiCl3, at a precursor's Br", "what_changes": "the precursor, which may be a fragment of one or the product of its earlier exchanges, and may never have been made", "about": "These values are gathered from the members' own records, and the series may have further members that aren't given here. A pair of members is compared in the methods that have both. The methods disagree on it if two put it in opposite orders, each by more than any stated margin, and it's otherwise too close to tell if one is within that margin. Signs are counted likewise. A percentage is null where the mean size is within the margin. Agreement between methods doesn't show that they're right.", "quantities": [{"quantity": "the reaction's enthalpy at 298 K, in kJ/mol", "methods_and_checks": ["Single points in def2-TZVPD in PySCF, on ωB97X-D3(BJ) structures (or in a few cases ωB97X-V's) that the learned potential OrbMol-v2 proposed, with harmonic thermal terms. Each is one reaction of free molecules in the gas, which was listed by rule, and the pair may react faster in another way. Against measurements on small molecules, ωB97M-V missed three of our five marks. Its reaction enthalpies are off by 7 kJ/mol on average (8%) in 27 cases with no transition metal, which passed, and by 20 (24%) in 14 with one, which missed. Its 16 rates of abstraction are off threefold on average, which passed. Its 12 other rates are off twentyfold, and their changes between like cases by 106%, which missed. The worst are its only two of transition metals: Ti(NMe2)4 with NH3 is ten million times too slow, for no known reason, and Fe(CO)4 with H2, which changes spin, 20,000 times too fast. Its 20 activation energies are off by 7 kJ/mol (42%), which missed. In that order CCSD(T), which lacks that Ti case, is off by 6%, 16%, elevenfold, eightfold and 21%. Four more cases have no calculated rate. Nearly all the rates are of silanes and germanes, and none is of Mo, W, Ru, Rh or Ir, nor of an exchange between centres, a silylation, an addition to an oxo or a transfer of O."], "members": [{"member": "BBr3 + SiHCl3 → BBr2SiCl3 + HBr", "ωB97M-V": 74.3, "PW6B95-D3(BJ)": 71.9, "PBE0-D3(BJ)": 67.5, "r²SCAN-D4": 73.1}, {"member": "MoBr4 + SiHCl3 → Mo(SiCl3)Br3 + HBr (MoBr4 as a triplet) (Mo(SiCl3)Br3 as a triplet)", "ωB97M-V": 75.4, "PW6B95-D3(BJ)": 80.2, "PBE0-D3(BJ)": 74.4, "r²SCAN-D4": 88.3}, {"member": "MoO2Br2 + SiHCl3 → MoO2(SiCl3)Br + HBr", "note": "Its own record has doubts.", "ωB97M-V": 116.3, "PW6B95-D3(BJ)": 118.9, "PBE0-D3(BJ)": 114.8, "r²SCAN-D4": 129.7}, {"member": "NbBr5 + SiHCl3 → Nb(SiCl3)Br4 + HBr", "note": "Its own record has doubts.", "ωB97M-V": 85.8, "PW6B95-D3(BJ)": 86.3, "PBE0-D3(BJ)": 87.3, "r²SCAN-D4": 105.8}, {"member": "ScBr3 + SiHCl3 → Sc(SiCl3)Br2 + HBr", "note": "Its own record has doubts.", "ωB97M-V": 145.9, "PW6B95-D3(BJ)": 141.0, "PBE0-D3(BJ)": 140.4, "r²SCAN-D4": 148.8}, {"member": "SiBr4 + SiHCl3 → SiBr3SiCl3 + HBr", "ωB97M-V": 79.8, "PW6B95-D3(BJ)": 72.8, "PBE0-D3(BJ)": 65.5, "r²SCAN-D4": 73.6}, {"member": "TaBr5 + SiHCl3 → Ta(SiCl3)Br4 + HBr", "note": "Its own record has doubts.", "ωB97M-V": 108.8, "PW6B95-D3(BJ)": 104.4, "PBE0-D3(BJ)": 106.2, "r²SCAN-D4": 121.8}, {"member": "TiBr4 + SiHCl3 → Ti(SiCl3)Br3 + HBr", "ωB97M-V": 143.2, "PW6B95-D3(BJ)": 150.1, "PBE0-D3(BJ)": 147.4, "r²SCAN-D4": 168.2}, {"member": "WBr5 + SiHCl3 → W(SiCl3)Br4 + HBr", "note": "Its own record has doubts.", "ωB97M-V": 69.6, "PW6B95-D3(BJ)": 73.0, "PBE0-D3(BJ)": 69.0, "r²SCAN-D4": 85.0}], "agreement": {"margin": 4.0, "all methods": {"on_each_member's_sign": {"agree": 9, "disagree": 0}, "on_each_pair's_order": {"agree": 29, "disagree": 3, "too_close_to_tell": 4}}, "PW6B95-D3(BJ) against ωB97M-V": {"on_each_member's_sign": {"agree": 9, "disagree": 0}, "on_each_pair's_order": {"agree": 30, "disagree": 1, "too_close_to_tell": 5}, "mean_difference": -0.0556, "mean_absolute_difference_as_percent_of_the_mean_size": 4.1, "mean_absolute_difference_in_changes_between_members_as_percent_of_their_mean_size": 16.9}, "PBE0-D3(BJ) against ωB97M-V": {"on_each_member's_sign": {"agree": 9, "disagree": 0}, "on_each_pair's_order": {"agree": 30, "disagree": 1, "too_close_to_tell": 5}, "mean_difference": -2.96, "mean_absolute_difference_as_percent_of_the_mean_size": 4.2, "mean_absolute_difference_in_changes_between_members_as_percent_of_their_mean_size": 17.7}, "r²SCAN-D4 against ωB97M-V": {"on_each_member's_sign": {"agree": 9, "disagree": 0}, "on_each_pair's_order": {"agree": 29, "disagree": 3, "too_close_to_tell": 4}, "mean_difference": 10.6, "mean_absolute_difference_as_percent_of_the_mean_size": 12.2, "mean_absolute_difference_in_changes_between_members_as_percent_of_their_mean_size": 34.4}}}, {"quantity": "the enthalpy of the fastest path's highest saddle over the free reactants at 298 K, in kJ/mol", "methods_and_checks": ["Single points in def2-TZVPD in PySCF, on ωB97X-D3(BJ) structures (or in a few cases ωB97X-V's) that the learned potential OrbMol-v2 proposed, with harmonic thermal terms. Each is one reaction of free molecules in the gas, which was listed by rule, and the pair may react faster in another way. Against measurements on small molecules, ωB97M-V missed three of our five marks. Its reaction enthalpies are off by 7 kJ/mol on average (8%) in 27 cases with no transition metal, which passed, and by 20 (24%) in 14 with one, which missed. Its 16 rates of abstraction are off threefold on average, which passed. Its 12 other rates are off twentyfold, and their changes between like cases by 106%, which missed. The worst are its only two of transition metals: Ti(NMe2)4 with NH3 is ten million times too slow, for no known reason, and Fe(CO)4 with H2, which changes spin, 20,000 times too fast. Its 20 activation energies are off by 7 kJ/mol (42%), which missed. In that order CCSD(T), which lacks that Ti case, is off by 6%, 16%, elevenfold, eightfold and 21%. Four more cases have no calculated rate. Nearly all the rates are of silanes and germanes, and none is of Mo, W, Ru, Rh or Ir, nor of an exchange between centres, a silylation, an addition to an oxo or a transfer of O."], "members": [{"member": "BBr3 + SiHCl3 → BBr2SiCl3 + HBr", "ωB97M-V": 160.6, "PW6B95-D3(BJ)": 148.6, "PBE0-D3(BJ)": 131.7, "r²SCAN-D4": 137.8}, {"member": "MoBr4 + SiHCl3 → Mo(SiCl3)Br3 + HBr (MoBr4 as a triplet) (Mo(SiCl3)Br3 as a triplet)", "ωB97M-V": 149.1, "PW6B95-D3(BJ)": 132.5, "PBE0-D3(BJ)": 120.4, "r²SCAN-D4": 126.9}, {"member": "MoO2Br2 + SiHCl3 → MoO2(SiCl3)Br + HBr", "note": "Its own record has doubts.", "ωB97M-V": 175.1, "PW6B95-D3(BJ)": 166.3, "PBE0-D3(BJ)": 155.0, "r²SCAN-D4": 165.4}, {"member": "NbBr5 + SiHCl3 → Nb(SiCl3)Br4 + HBr", "note": "Its own record has doubts.", "ωB97M-V": 120.9, "PW6B95-D3(BJ)": 103.3, "PBE0-D3(BJ)": 100.6, "r²SCAN-D4": 116.6}, {"member": "SiBr4 + SiHCl3 → SiBr3SiCl3 + HBr", "ωB97M-V": 284.4, "PW6B95-D3(BJ)": 260.7, "PBE0-D3(BJ)": 249.3, "r²SCAN-D4": 254.6}, {"member": "TaBr5 + SiHCl3 → Ta(SiCl3)Br4 + HBr", "note": "Its own record has doubts.", "ωB97M-V": 139.2, "PW6B95-D3(BJ)": 120.8, "PBE0-D3(BJ)": 118.5, "r²SCAN-D4": 133.6}, {"member": "TiBr4 + SiHCl3 → Ti(SiCl3)Br3 + HBr", "ωB97M-V": 203.6, "PW6B95-D3(BJ)": 190.3, "PBE0-D3(BJ)": 181.5, "r²SCAN-D4": 199.1}, {"member": "WBr5 + SiHCl3 → W(SiCl3)Br4 + HBr", "note": "Its own record has doubts.", "ωB97M-V": 126.8, "PW6B95-D3(BJ)": 109.2, "PBE0-D3(BJ)": 102.3, "r²SCAN-D4": 109.6}], "agreement": {"margin": 4.0, "all methods": {"on_each_member's_sign": {"agree": 8, "disagree": 0}, "on_each_pair's_order": {"agree": 26, "disagree": 2}}, "PW6B95-D3(BJ) against ωB97M-V": {"on_each_member's_sign": {"agree": 8, "disagree": 0}, "on_each_pair's_order": {"agree": 28, "disagree": 0}, "mean_difference": -16.0, "mean_absolute_difference_as_percent_of_the_mean_size": 9.4, "mean_absolute_difference_in_changes_between_members_as_percent_of_their_mean_size": 9.1}, "PBE0-D3(BJ) against ωB97M-V": {"on_each_member's_sign": {"agree": 8, "disagree": 0}, "on_each_pair's_order": {"agree": 26, "disagree": 0, "too_close_to_tell": 2}, "mean_difference": -25.0, "mean_absolute_difference_as_percent_of_the_mean_size": 14.7, "mean_absolute_difference_in_changes_between_members_as_percent_of_their_mean_size": 10.6}, "r²SCAN-D4 against ωB97M-V": {"on_each_member's_sign": {"agree": 8, "disagree": 0}, "on_each_pair's_order": {"agree": 26, "disagree": 2}, "mean_difference": -14.5, "mean_absolute_difference_as_percent_of_the_mean_size": 8.5, "mean_absolute_difference_in_changes_between_members_as_percent_of_their_mean_size": 19.9}}}]}